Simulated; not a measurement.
{"formula": "Ni4InSi", "space_group": "Pmc2_1", "property": "Bader charges", "method": {"name": "r²SCAN, with Bader's analysis of the density", "program": "our DFT code", "known_error": "In our tests on over 100 crystals, our DFT code's and VASP's mean charges of an element differed by 0.01 e in the median, and by about 0.3 e at most, in perchlorates, where our DFT code's match a calculation with all the electrons."}, "notes": ["Sites are numbered by element in the order of the structure's list, and are given only where an element's atoms differ by 0.05 e or more.", "A Bader charge is not an oxidation state: in a salt it's usually smaller, and in an alloy it also counts how the atoms share the space.", "Our own script averages the atoms' charges, and gives any maximum of the density on a bond between two like atoms of a non-metal or metalloid to those atoms.", "Electrons between the atoms, as in an electride, count as an atom's unless the density has a maximum there."], "values": {"mean_charges_e": {"Ni": -0.25, "In": 0.47, "Si": 0.52}, "charges_of_unlike_sites_e": {"Ni1": -0.12, "Ni2": -0.3, "Ni3": -0.3, "Ni4": -0.26}, "mean_basin_volumes_Å3": {"Ni": 11.9, "In": 14.7, "Si": 11.0}}, "structure": {"cell": {"a": 3.826, "b": 7.533, "c": 5.075}, "sites": [["Ni", "2a", 0, 0.0333, 0], ["Ni", "2a", 0, 0.2812, 0.3659], ["Ni", "2b", 0.5, 0.1588, 0.6833], ["Ni", "2b", 0.5, 0.4499, 0.1526], ["In", "2a", 0, 0.3626, 0.849], ["Si", "2b", 0.5, 0.1401, 0.2308]], "relaxed_in": "r²SCAN", "starting_structure": "a guess, made by putting other elements into a structure that a learned potential had relaxed, and scaling its cell"}, "ground_state": {"method": "r²SCAN", "program": "our DFT code", "energy_above_hull_meV_per_atom": 108, "magnetic_order": "none"}, "run_times": {"this_property": ["Our DFT code, r²SCAN single point with Bader charges (12 atoms, 600 k-points): 1.9 min on 4 vCPUs (AMD EPYC)."]}}